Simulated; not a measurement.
{"formula": "La3RuN", "space_group": "Pnma", "property": "Bader charges", "method": {"name": "r²SCAN, with Bader's analysis of the density", "program": "our DFT code", "known_error": "In our tests on over 100 crystals, our DFT code's and VASP's mean charges of an element differed by 0.01 e in the median, and by about 0.3 e at most, in perchlorates, where our DFT code's match a calculation with all the electrons."}, "notes": ["A Bader charge is not an oxidation state: in a salt it's usually smaller, and in an alloy it also counts how the atoms share the space.", "Our own script averages the atoms' charges, and gives any maximum of the density on a bond between two like atoms of a non-metal or metalloid to those atoms.", "Electrons between the atoms, as in an electride, count as an atom's unless the density has a maximum there."], "structure": {"cell": {"a": 7.065, "b": 9.738, "c": 6.924}, "sites": [["La", "4c", 0.06, 0.25, 0.0959], ["La", "8d", 0.1825, 0.0556, 0.6836], ["Ru", "4c", 0.4335, 0.25, 0.9742], ["N", "4a", 0, 0, 0]], "relaxed_in": "r²SCAN", "starting_structure": "a guess, made by putting other elements into another crystal's structure, and relaxing or resizing it with learned potentials"}, "values": {"mean_charges_e": {"La": 1.26, "Ru": -2.0, "N": -1.79}, "mean_basin_volumes_Å3": {"La": 23.6, "Ru": 32.9, "N": 15.5}}, "ground_state": {"method": "r²SCAN", "program": "our DFT code", "energy_above_hull_meV_per_atom": 16, "magnetic_order": "none"}, "run_times": {"this_property": ["Our DFT code, r²SCAN single point with Bader charges (20 atoms, 200 k-points): 33 s on 16 vCPUs (AMD EPYC)."]}}